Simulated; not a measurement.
{"formula": "Ti6NbRu5", "space_group": "Immm", "property": "Bader charges", "method": {"name": "r²SCAN, with Bader's analysis of the density", "program": "our DFT code", "known_error": "In our tests on over 100 crystals, our DFT code's and VASP's mean charges of an element differed by 0.01 e in the median, and by about 0.3 e at most, in perchlorates, where our DFT code's match a calculation with all the electrons."}, "notes": ["Sites are numbered by element in the order of the structure's list, and are given only where an element's atoms differ by 0.05 e or more.", "A Bader charge is not an oxidation state: in a salt it's usually smaller, and in an alloy it also counts how the atoms share the space.", "Our own script averages the atoms' charges, and gives any maximum of the density on a bond between two like atoms of a non-metal or metalloid to those atoms.", "Electrons between the atoms, as in an electride, count as an atom's unless the density has a maximum there."], "structure": {"cell": {"a": 4.376, "b": 6.185, "c": 13.134}, "sites": [["Ti", "4g", 0, 0.2556, 0], ["Ti", "8l", 0, 0.2478, 0.3309], ["Nb", "2b", 0, 0.5, 0.5], ["Ru", "2c", 0.5, 0.5, 0], ["Ru", "4i", 0, 0, 0.168], ["Ru", "4j", 0.5, 0, 0.3331]], "relaxed_in": "r²SCAN", "starting_structure": "a guess, made by putting other elements into a known structure and scaling its cell"}, "values": {"mean_charges_e": {"Ti": 1.33, "Nb": -0.17, "Ru": -1.56}, "charges_of_unlike_sites_e": {"Ti1": 1.28, "Ti2": 1.35, "Ru1": -1.64, "Ru2": -1.66, "Ru3": -1.42}, "mean_basin_volumes_Å3": {"Ti": 9.6, "Nb": 17.7, "Ru": 20.5}}, "ground_state": {"method": "r²SCAN", "program": "our DFT code", "energy_above_hull_meV_per_atom": 56, "magnetic_order": "none"}, "run_times": {"this_property": ["Our DFT code, r²SCAN single point with Bader charges (12 atoms, 480 k-points): 40 s on 4 vCPUs (AMD EPYC)."]}}